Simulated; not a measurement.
{"property": "binding of a point defect to a dislocation", "host": "Nb", "host_structure": "bcc", "dislocation": "1/2⟨111⟩ screw dislocation", "burgers_vector": "1/2⟨111⟩, 2.83 Å long", "line": "⟨111⟩", "defect": "Cr in place of Nb", "series": ["Substitutes for Nb, and its vacancy, at the 1/2⟨111⟩ screw dislocation in Nb, by defect", "Cr in place of Nb at the dislocations of Nb, by dislocation", "Substitutional Cr at the 1/2⟨111⟩ screw dislocation in bcc elements, by host"], "definition": "The defect's energy in the perfect crystal less that at its best place found at the core, each over the same cell without it, so that a positive value means attraction. The defect is defined by the atoms added and removed, and may take any shape.", "cell": "A periodic cell of 405 atoms, 8.5 Å long along the line, has two straight dislocations of opposite sign. Each lies 20 Å from the nearest other, and the cell was strained to cancel its mean normal stresses across the line, which leaves shear stresses of up to 0.1 GPa. One dislocation takes the defect.", "method": "Plane-wave PAW DFT in our DFT code, at 0 K, with no vibrations or spin–orbit coupling. Every run has a cutoff of 330 eV (the middle of its fade, and below the program's default for many elements) and Gaussian smearing of 0.25 eV. PBEsol relaxed the structures, at its own lattice. The values in r²SCAN and RPBE are single points on those, scaled to each one's own volume. Each supercell's energy follows our DFT code's search for lower electronic states, magnetic ones included. The reference is a perfect supercell of 216 atoms with the same length along the line. Forces are under 0.02 eV/Å, with the atoms over 11 Å across the line from the defect held, on a 1×1×2 k-mesh that is shifted by a quarter step. Half-shifted meshes of 2×2×7 and 3×3×7 in the two cells, run from the same moments with no new search, change PBEsol's binding by +0.01 eV, which is added to each method's value. They also decide between places within 0.08 eV.", "search": "At the core the learned potential PET-OMat made 31 relaxations, from unlike sites and from random leaps. DFT relaxed 4 structures: the lowest of those and some sites picked for their strain or bonding. The perfect crystal was searched likewise, with 1 in DFT.", "known_errors": "This kind of calculation narrowly missed its check against measurements. r²SCAN gave 9 of 13 bindings within a factor of 1.5 (median error 18%), while H in Al, N in Fe, O in Ta and Ag in Al were 36 to 70% too weak. Differences between like cases had 13 of 16 signs right, but a median error of 53%, where 50% was allowed. That covers only the hosts Al, Fe, Ni, Cu, Ag, Ta and W. In a test with embedded-atom potentials, this cell bound a vacancy 1% more strongly in W and 7% more strongly in Fe than a cell over twice as wide. In 5 DFT repeats, a line at least half as long again changed the binding by 0.015 eV (3%) on average. In 11 random cases, a search twice as wide and from another seed changed none by over 0.03 eV (3%). On nine bindings in Al, Cu, Mo and W, eight of them in smaller cells, r²SCAN in VASP differed by 0.012 eV (2%) on average, and by at most 0.035 eV (9%). On 27 in Al, Nb and Ta it differed by 0.029 eV (4%) on average, and most for Fe, whose moments differed too: by 0.12 eV (14%) in Ta, and by 0.23 eV in Nb, where our DFT code found no binding. In 58 tests of r²SCAN, PBEsol and RPBE on small cells, these settings gave forces within 0.5% of those at 600 eV with the default cores.", "doubts": ["Some of these results are doubtful; see the notes after them."], "binding_energy_eV": {"PBEsol": 0.02, "r²SCAN": -0.02, "RPBE": 0.03}, "agreement": "At least one is within 0.03 eV of zero, so the sign is unsure. They span 0.05 eV, or 214% of their mean size.", "by_place": {"about": "PBEsol's binding at each unlike place that it relaxed, on the relaxations' mesh, plus the finer meshes' change of the best place's binding. So the other rows can be 0.1 eV off.", "columns": ["x from the core's middle (Å)", "y", "the clean site's volume (% over the crystal's)", "nearest atoms", "binding (eV)"], "rows": [[1.5, 8.8, -0.6, "13 Nb at 2.64–3.30 Å", 0.02], [9.7, -9.7, 0.1, "14 Nb at 2.72–3.26 Å", 0.0, "between the dislocations"], [-2.6, 1.8, 0.8, "12 Nb at 2.62–3.25 Å", -0.01], [-1.2, -0.7, 2.8, "11 Nb at 2.57–3.21 Å", -0.12]]}, "structures_in_PBEsol": {"about": "Of the main states. Atoms are given in Å from the guest, with z along the line, and at the core y normal to {110}. The crystal's nearest neighbours are 2.83 Å apart. A Löwdin charge depends on its basis, and suits only a comparison of the two places.", "clean_core": {"atoms_unlike_the_crystal's_by_common_neighbour_analysis_in_2.83_ang_of_line": {"other": 3}}, "at_the_core": {"ang_from_the_core's_middle": 8.9, "clean_site's_Voronoi_volume_percent_over_the_crystal's": -0.6, "nearest_atoms": "13 Nb at 2.64–3.30 Å", "ang_off_its_site": 0.0, "host_atoms_that_moved_over_0.3_bonds": 0, "Lowdin_charge_e": 0.34, "moment_added_to_the_cell_muB": 0.0, "atoms": ["Cr 0.00 0.00 0.00", "Nb -2.53 0.00 -0.76", "Nb 2.53 -0.01 0.78", "Nb 0.01 0.00 2.77", "Nb 0.00 0.00 -2.77", "Nb 1.27 2.29 -1.00", "Nb -1.27 2.29 1.00", "Nb -1.27 -2.29 1.01", "Nb 1.28 -2.30 -1.02", "Nb -1.29 -2.33 -1.79", "Nb 1.30 -2.34 1.78", "Nb 1.30 2.33 1.81", "Nb -1.30 2.33 -1.81", "Nb 2.60 -0.01 -2.03", "Nb -2.60 0.00 2.05"]}, "in_the_perfect_crystal": {"nearest_atoms": "14 Nb at 2.75–3.25 Å", "ang_off_its_site": 0.0, "host_atoms_that_moved_over_0.3_bonds": 0, "Lowdin_charge_e": 0.34, "moment_added_to_the_cell_muB": 0.0, "atoms": ["Cr 0.00 0.00 0.00", "Nb -1.30 -2.24 0.92", "Nb 1.30 2.25 -0.92", "Nb -2.60 0.00 -0.92", "Nb -1.30 2.25 0.92", "Nb 1.30 -2.25 -0.92", "Nb 2.60 0.00 0.92", "Nb 0.00 0.00 2.77", "Nb 0.00 0.00 -2.77", "Nb -1.32 -2.30 -1.88", "Nb 1.33 -2.30 1.88", "Nb 1.33 2.30 1.88", "Nb -1.32 2.30 -1.88", "Nb -2.65 0.00 1.88", "Nb 2.65 0.00 -1.88"]}}, "notes_on_the_results": {"doubts": ["The defect's moment at the core is 1.6 μB in r²SCAN, but its structure was relaxed with 0.0.", "The defect's moment in the perfect crystal is 1.7 μB in r²SCAN, but its structure was relaxed with 0.0.", "The defect is hardly bound or is repelled, so the value is only that of the best place tried, 9 Å from the core's middle, and would tend to zero farther out."]}, "run_times": ["PBEsol relaxation of the host alone in the dipole's cell, with a search for lower electronic states, in our DFT code (405 atoms): 86 s on one H200.", "a search of a defect's sites and shapes, with the learned potential PET-OMat, 2 runs (216 to 405 atoms): 48 to 76 s each on 16 vCPUs (Intel Xeon).", "PBEsol relaxation of the defect in the dipole's cell, with a search for lower electronic states, in our DFT code, 4 runs (405 atoms): 86 to 99 s each on one H100.", "PBEsol single point of the host alone in the dipole's cell, on a finer mesh, in our DFT code (405 atoms): 27 s on one H200.", "PBEsol single point of the defect in the dipole's cell, on a finer mesh, in our DFT code, 2 runs (405 atoms): 30 s each on one H100.", "r²SCAN single point of the defect in the dipole's cell, with a search for lower electronic states, in our DFT code (405 atoms): 96 s on one H100.", "r²SCAN single point of the host alone in the dipole's cell, with a search for lower electronic states, in our DFT code (405 atoms): 124 s on one H100.", "RPBE single point of the defect in the dipole's cell, with a search for lower electronic states, in our DFT code (405 atoms): 87 s on one H100.", "RPBE single point of the host alone in the dipole's cell, with a search for lower electronic states, in our DFT code (405 atoms): 76 s on one H200.", "PBEsol relaxation of the host alone in the perfect supercell, with a search for lower electronic states, in our DFT code (216 atoms): 707 s on 16 vCPUs (AMD EPYC).", "PBEsol relaxation of the defect in the perfect supercell, with a search for lower electronic states, in our DFT code (216 atoms): 27 s on one H100.", "PBEsol single point of the host alone in the perfect supercell, on a finer mesh, in our DFT code (216 atoms): 22 s on one H200.", "PBEsol single point of the defect in the perfect supercell, on a finer mesh, in our DFT code (216 atoms): 20 s on one H100.", "r²SCAN single point of the defect in the perfect supercell, with a search for lower electronic states, in our DFT code (216 atoms): 27 s on one H100.", "r²SCAN single point of the host alone in the perfect supercell, with a search for lower electronic states, in our DFT code (216 atoms): 1,597 s on 16 vCPUs (AMD EPYC).", "RPBE single point of the defect in the perfect supercell, with a search for lower electronic states, in our DFT code (216 atoms): 34 s on one H100.", "RPBE single point of the host alone in the perfect supercell, with a search for lower electronic states, in our DFT code (216 atoms): 891 s on 16 vCPUs (AMD EPYC)."]}